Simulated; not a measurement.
{"material": "amorphous Si₉₂Y₈ oxide", "family": "silicate, aluminate and oxynitride glasses", "design": {"Al": 0, "Mg": 0, "Sr": 0, "La": 0, "Y": 8, "Sc": 0, "Ta": 0, "Ti": 0, "nitrogen": 0}, "nominal_atomic_percent": {"Si": 31.08, "Y": 2.7, "O": 66.22}, "method": "One small cell of this glass, which a learned potential quenched from the melt. r²SCAN in the DFT code relaxed the atoms without spin, in a cell whose volume the potential had set, and HSE06 was run on the result. A gap lies between a cell's highest filled and lowest empty levels at Γ, so tail and defect states count. The formation energy is from the elements' crystals and O₂ and N₂ molecules, with no correction. The quench is many orders of magnitude faster than any real melt's, and the glass has no hydrogen or pores, so a deposited film may be denser or lighter. This composition may crystallise or unmix when it is really melted.", "check_against_measurements": "None of these values has been checked against measurements.", "atoms_in_the_cell": {"O": 53, "Si": 25, "Y": 2}, "shows_crystalline_order": false, "formation_energy_ev_per_atom": -2.956, "r2scan_gap_ev": 4.802, "hse06_gap_ev": 5.871, "relaxation": {"converged": true, "steps": 8, "energy_change_ev": -0.1, "largest_force_left_ev_per_angstrom": 0.045}, "structure_from_the_learned_potential": {"cubic_cell_side_angstrom": 10.678, "positions_angstrom": {"O": [[4.512, 2.045, 2.361], [2.279, 7.024, 2.776], [0.239, 8.656, 2.124], [4.79, 10.488, 5.438], [2.723, 9.129, 1.333], [5.942, 8.169, 6.306], [6.929, 10.608, 6.862], [8.545, 5.839, 2.973], [3.856, 7.719, 7.832], [3.322, 4.201, 1.542], [1.489, 0.611, 0.471], [2.341, 0.791, 4.978], [6.119, 1.895, 0.18], [4.003, 3.926, 4.198], [7.059, 9.671, 4.393], [3.889, 2.876, 9.944], [9.361, 7.572, 0.291], [1.349, 7.209, 0.235], [8.877, 3.848, 5.73], [10.075, 3.631, 3.003], [6.037, 6.505, 8.458], [10.227, 2.03, 10.045], [5.435, 1.704, 8.207], [8.384, 4.098, 0.973], [1.938, 5.319, 7.758], [6.027, 8.192, 2.479], [8.383, 9.288, 2.172], [1.69, 4.137, 10.05], [10.61, 5.466, 1.358], [6.334, 6.078, 0.366], [10.531, 1.349, 4.216], [1.291, 7.794, 7.498], [4.563, 6.415, 3.948], [9.882, 10.091, 0.111], [6.626, 2.441, 5.973], [0.93, 3.156, 5.621], [2.408, 6.539, 5.389], [2.025, 2.615, 3.231], [9.769, 1.273, 1.806], [2.527, 9.478, 9.41], [4.903, 5.65, 6.345], [8.027, 2.318, 3.74], [7.992, 2.009, 8.215], [0.039, 5.675, 6.111], [3.12, 8.847, 4.437], [2.686, 9.87, 6.878], [6.502, 4.545, 4.476], [10.504, 3.757, 7.881], [10.394, 5.673, 9.413], [4.141, 0.287, 0.354], [6.222, 0.123, 2.107], [6.217, 4.03, 9.332], [4.038, 5.443, 9.959]], "Si": [[5.419, 2.584, 9.548], [3.462, 3.191, 2.825], [3.212, 4.196, 10.595], [9.587, 8.932, 1.194], [5.657, 5.568, 9.722], [6.801, 1.493, 7.304], [10.567, 6.491, 0.137], [9.554, 2.11, 3.15], [6.886, 9.488, 2.775], [0.874, 4.672, 8.786], [2.579, 8.714, 7.981], [1.409, 6.399, 6.643], [9.336, 4.767, 2.09], [10.542, 0.888, 0.409], [5.228, 1.055, 1.284], [1.654, 7.988, 1.647], [1.319, 1.973, 4.546], [7.539, 3.296, 4.962], [3.212, 10.179, 5.395], [6.186, 9.703, 5.745], [2.703, 10.252, 0.167], [4.958, 5.058, 4.843], [5.183, 7.038, 7.204], [10.404, 4.067, 6.236], [3.109, 7.253, 4.123]], "Y": [[6.564, 6.207, 2.409], [8.722, 3.376, 9.621]]}}, "structure_relaxed_by_dft": {"cubic_cell_side_angstrom": 10.678, "positions_angstrom": {"O": [[4.496, 2.04, 2.325], [2.298, 7.029, 2.776], [0.245, 8.643, 2.142], [4.782, 10.518, 5.402], [2.732, 9.135, 1.34], [5.864, 8.178, 6.286], [6.896, 10.589, 6.868], [8.531, 5.806, 2.943], [3.803, 7.69, 7.825], [3.285, 4.191, 1.537], [1.505, 0.624, 0.478], [2.309, 0.778, 4.978], [6.116, 1.883, 0.148], [4.025, 3.931, 4.168], [7.05, 9.686, 4.395], [3.879, 2.851, 9.962], [9.353, 7.568, 0.346], [1.341, 7.233, 0.239], [8.895, 3.834, 5.735], [10.108, 3.642, 3.045], [6.011, 6.519, 8.467], [10.251, 2.005, 10.03], [5.402, 1.688, 8.177], [8.497, 4.029, 0.953], [1.927, 5.379, 7.78], [6.04, 8.205, 2.474], [8.392, 9.328, 2.181], [1.682, 4.132, 10.044], [10.65, 5.488, 1.401], [6.389, 5.999, 0.348], [10.517, 1.358, 4.223], [1.262, 7.838, 7.459], [4.573, 6.425, 3.96], [9.919, 10.081, 0.122], [6.642, 2.425, 5.97], [0.943, 3.163, 5.623], [2.416, 6.537, 5.394], [2.029, 2.602, 3.247], [9.784, 1.29, 1.803], [2.502, 9.465, 9.416], [4.886, 5.633, 6.357], [8.032, 2.343, 3.729], [7.973, 1.976, 8.214], [0.056, 5.688, 6.083], [3.119, 8.85, 4.46], [2.72, 9.901, 6.904], [6.507, 4.557, 4.496], [10.516, 3.795, 7.877], [10.389, 5.679, 9.454], [4.145, 0.27, 0.331], [6.218, 0.131, 2.103], [6.191, 4.007, 9.303], [4.043, 5.426, 9.976]], "Si": [[5.405, 2.565, 9.523], [3.459, 3.179, 2.81], [3.205, 4.179, 10.585], [9.596, 8.938, 1.216], [5.661, 5.544, 9.722], [6.787, 1.474, 7.309], [10.563, 6.506, 0.179], [9.563, 2.126, 3.146], [6.892, 9.498, 2.777], [0.867, 4.712, 8.794], [2.557, 8.727, 7.98], [1.401, 6.43, 6.641], [9.374, 4.749, 2.09], [10.553, 0.882, 0.409], [5.232, 1.049, 1.254], [1.655, 7.999, 1.654], [1.299, 1.967, 4.552], [7.548, 3.291, 4.968], [3.209, 10.19, 5.406], [6.159, 9.712, 5.734], [2.698, 10.249, 0.168], [4.961, 5.064, 4.848], [5.149, 7.041, 7.211], [10.418, 4.082, 6.226], [3.119, 7.267, 4.132]], "Y": [[6.564, 6.207, 2.396], [8.744, 3.355, 9.604]]}}, "run_times": ["a learned potential's quench at 7 K/ps in LAMMPS, 4 melts to a run, 4 runs (400 to 402 atoms): 3,536 to 4,125 s each on 4 vCPUs (AMD EPYC).", "a learned potential's quench of 6 small cells in LAMMPS (80 atoms): 284 s on 4 vCPUs (AMD EPYC).", "r²SCAN relaxation, 6 runs (80 atoms): 18 to 53 s each on 16 vCPUs (AMD EPYC).", "r²SCAN single point, 6 runs (80 atoms): 6 to 14 s each on 16 vCPUs (AMD EPYC, Intel Xeon).", "HSE06 single point, 6 runs (80 atoms): 16 to 30 s each on 16 vCPUs (AMD EPYC, Intel Xeon)."]}